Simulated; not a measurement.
{"material": "Fm-3m Cu(100) on Fm-3m CaTe(100)", "family": "metals on semiconductors and insulators", "design": {"substrate": "CaTe", "film": "Cu", "fit": 1}, "method": "One abrupt interface between two stoichiometric slabs in vacuum, at 0 K, with the film strained to the substrate. Indices are on the axes of each space group's standard setting. Each crystal was relaxed beforehand in r²SCAN+rVV10 in VASP. The learned potential PET-MAD ranked its faces and endings, and with D3 chose the arrangement, and but for magnetic metals and some other magnets set the film's thinning and inner displacements and each slab's far face, which DFT holds as they are. r²SCAN+rVV10 in our DFT code (PAW, 480 eV, dipole correction) relaxed up to 6 Å on each side of the interface, and the same atoms of each slab alone, for up to three pairs of endings. The values are those of the pair with the highest work of separation less the cost of its two cuts, which is the potential's less what the bare slabs gain in DFT. Band edges are those of the unstrained bulk crystals in HSE06, plus any spin–orbit shift from r²SCAN in VASP, lined up by the atoms' potentials in each slab's middle, and followed to the interface along any field there.", "check_against_measurements": {"summary": "The barriers were compared with published measurements on 249 pairs, whatever face was measured and with a pair's two barriers related by its measured gap, and were 0.45 eV off for electrons and 0.53 for holes (root mean square), with the largest misses on wide gaps. Their differences between two substrates under one metal beat predicting none, though for electrons only narrowly without the gaps of over 5 eV, but those between two metals on one substrate didn't: they were 0.44 eV off against 0.38, though 70% of those measured at 0.2 eV or more had the right sign. The works were compared with those of 62 pairs, mostly from liquid drops on ceramics or glass and then raised by 28% (the median by which the solid metals' calculated surface energies exceed their liquids' measured surface tensions), and were 0.76 J/m² too high on average, most of all on nitrides, SiC and diamond, and their differences were worse than predicting none (1.04 against 0.54 J/m²). The dipole is unchecked. Where two metals' barriers were calculated to differ by 0.65 eV or more, the measured difference was typically a third of that, so a ranking of metals is the calculation's, and may not hold in real contacts. The 25 electron barriers that were calculated at 0.6 eV or less, with 1.5 eV or more for holes, were 0.5 eV too low on average. About a fifth of the library was added after this comparison: most of its magnets, ordered alloys and semimetals, every crystal of over 24 atoms, and those with Pr, Nd or a noble gas. Eleven electron barriers with those metals, seven of them Cr's, were then 0.77 eV off, or 0.43 without Cr on BN, which was 2.2 eV too low. Three more were stopped unfinished.", "properties": {"electron barrier": {"bar": "missed, with an error in a change of substrate of 0.63 eV, against a bar of 0.40 and 1.31 for predicting no change", "least_change_taken_as_resolved": "0.65 eV"}, "hole barrier": {"bar": "missed, with an error in a change of substrate of 0.80 eV, against a bar of 0.40 and 1.71 for predicting no change", "least_change_taken_as_resolved": "0.8 eV"}}, "failed": {"a barrier's change between two metals on one substrate": "an error of 0.44 eV, against a bar of 0.40 and 0.38 for predicting no change", "work of separation": "an error in a change of 1.04 J/m², against a bar of 0.45 and 0.54 for predicting no change"}}, "warnings": ["Nothing tests how far the two crystals would react in time, or whether this interface could be grown. Other faces, endings or oxygen contents can give very different values."], "caution": "Some of these results are doubtful; see the notes after them.", "substrate": {"formula": "CaTe", "space_group": "Fm-3m", "lattice_lengths_A": [6.36, 6.36, 6.36], "face": "(100)", "cells_in_the_ending": 1, "outer_planes_before_relaxing": "CaTe, CaTe at 3.2 Å", "on_the_relaxed_bare_face": "each element's outermost atom lies at a depth of 0.0 Å for Te and 0.2 Å for Ca", "hse06_gap_eV": 2.02, "r2scan_rvv10_gap_without_spin_orbit_coupling_eV": 1.9, "spin_orbit_coupling_included": true, "bare_ionisation_energy_eV": 4.66, "bare_electron_affinity_eV": 2.64}, "film": {"formula": "Cu", "space_group": "Fm-3m", "lattice_lengths_A": [3.569, 3.569, 3.569], "face": "(100)", "cells_in_the_ending": 1, "outer_planes_before_relaxing": "Cu, Cu at 1.8 Å", "note": "The lattice lengths are the unstrained crystal's, and the bare levels the strained film's.", "bare_work_function_eV": 4.61}, "fit": "13 cells of Cu(100) on 4 of CaTe(100), with [05-1] along [011], in 80.9 Å² and 139 atoms; the film is strained by −1.2% and −1.2% in the plane and +1.5% along its normal", "values": {"electron_barrier_eV": 0.59, "hole_barrier_eV": 1.43, "work_of_separation_J_per_m2": 1.12, "shortest_distance_across_A": 2.65, "interface_dipole_eV": 1.38}, "standard_errors": {}, "definitions": {"electron_barrier_eV": "The substrate's conduction edge less the Fermi level.", "hole_barrier_eV": "The Fermi level less the substrate's valence edge.", "work_of_separation_J_per_m2": "The energy to part the interface into two relaxed slabs, with the film still strained.", "shortest_distance_across_A": "The shortest distance between an atom of the substrate and one of the film.", "interface_dipole_eV": "How far joining raises the film's levels against the substrate's, from where a common vacuum level puts them."}, "search": ["the learned potential PET-MAD, with D3's dispersion, relaxed 32 placings, and has a work of separation of 1.23 J/m² for this one", "CaTe ends, before relaxing and in one cell of its face, in CaTe, CaTe at 3.2 Å"], "other_endings": [], "bonding": "shortest distance across 2.65 Å (Cu–Te, the film's atom first); contacts within 1.17 times their covalent radii and 0.7 Å of both atoms' shortest: Cu–Te 11.1 per nm² at 2.65–2.94 Å, Cu–Ca 14.8 per nm² at 2.86–3.26 Å", "structure": {"cell_A": [[8.994, 0.0, 0.0], [0.0, 8.994, 0.0], [0.0, 0.0, 43.2]], "symbols": "Ca Te Ca Te Ca Te Ca Te Ca Te Ca Te Ca Te Ca Te Ca Te Ca Te Ca Te Ca Te Ca Te Ca Te Ca Te Ca Te Ca Te Ca Te Ca Te Ca Te Ca Te Ca Te Ca Te Ca Te Cu Cu Cu Cu Cu Cu Cu Cu Cu Cu Cu Cu Cu Cu Cu Cu Cu Cu Cu Cu Cu Cu Cu Cu Cu Cu Cu Cu Cu Cu Cu Cu Cu Cu Cu Cu Cu Cu Cu Cu Cu Cu Cu Cu Cu Cu Cu Cu Cu Cu Cu Cu Cu Cu Cu Cu Cu Cu Cu Cu Cu Cu Cu Cu Cu Cu Cu Cu Cu Cu Cu Cu Cu Cu Cu Cu Cu Cu Cu Cu Cu Cu Cu Cu Cu Cu Cu Cu Cu Cu Cu", "substrate_atoms": 48, "positions_from_the_learned_potential_A": [[2.25, 2.25, 7.17], [0.0, 8.99, 7.0], [0.01, 0.0, 10.21], [2.25, 2.25, 10.26], [2.25, 2.25, 13.41], [0.0, 0.0, 13.41], [0.0, 0.0, 16.59], [2.25, 2.25, 16.59], [2.25, 2.25, 19.75], [0.02, 0.02, 19.78], [8.98, 8.97, 22.92], [2.25, 2.25, 23.18], [2.25, 6.74, 7.17], [0.0, 4.5, 7.0], [0.01, 4.5, 10.21], [2.25, 6.75, 10.26], [2.25, 6.75, 13.41], [0.0, 4.5, 13.41], [0.0, 4.5, 16.59], [2.25, 6.75, 16.59], [2.25, 6.75, 19.75], [0.01, 4.48, 19.78], [8.96, 4.51, 22.91], [2.24, 6.75, 22.98], [6.75, 2.25, 7.17], [4.5, 8.99, 7.0], [4.5, 0.0, 10.21], [6.75, 2.25, 10.26], [6.75, 2.25, 13.41], [4.5, 0.0, 13.41], [4.5, 0.0, 16.59], [6.75, 2.25, 16.59], [6.74, 2.25, 19.75], [4.48, 0.02, 19.78], [4.53, 8.98, 22.92], [6.74, 2.25, 22.98], [6.75, 6.74, 7.17], [4.5, 4.5, 7.0], [4.5, 4.5, 10.21], [6.75, 6.75, 10.26], [6.75, 6.75, 13.41], [4.5, 4.5, 13.41], [4.5, 4.5, 16.59], [6.75, 6.75, 16.59], [6.75, 6.75, 19.72], [4.48, 4.49, 19.78], [4.51, 4.53, 22.91], [6.75, 6.74, 22.82], [1.2, 7.45, 36.2], [0.85, 0.19, 34.45], [1.2, 7.46, 32.65], [0.86, 0.19, 30.87], [1.2, 7.45, 29.08], [0.88, 0.19, 27.27], [1.18, 7.44, 25.44], [4.66, 8.15, 36.2], [4.31, 0.88, 34.45], [4.66, 8.15, 32.65], [4.31, 0.88, 30.87], [4.65, 8.16, 29.09], [4.31, 0.92, 27.28], [4.67, 8.16, 25.64], [2.58, 0.54, 36.2], [2.24, 2.27, 34.45], [2.58, 0.54, 32.65], [2.24, 2.27, 30.87], [2.59, 0.54, 29.08], [2.24, 2.27, 27.31], [2.6, 0.54, 25.46], [8.12, 8.84, 36.2], [7.77, 1.57, 34.45], [8.12, 8.84, 32.65], [7.77, 1.58, 30.87], [8.13, 8.85, 29.09], [7.78, 1.6, 27.28], [8.13, 8.82, 25.64], [6.04, 1.23, 36.2], [5.7, 2.96, 34.45], [6.04, 1.23, 32.65], [5.7, 2.96, 30.87], [6.04, 1.23, 29.08], [5.69, 2.93, 27.28], [6.05, 1.21, 25.44], [3.97, 2.61, 36.2], [3.62, 4.34, 34.45], [3.97, 2.61, 32.65], [3.62, 4.34, 30.87], [3.97, 2.62, 29.08], [3.59, 4.34, 27.27], [3.96, 2.64, 25.46], [1.89, 3.99, 36.2], [1.54, 5.72, 34.45], [1.89, 4.0, 32.65], [1.55, 5.73, 30.87], [1.89, 4.0, 29.08], [1.57, 5.72, 27.28], [1.86, 4.0, 25.46], [0.51, 1.92, 36.2], [0.16, 3.65, 34.45], [0.51, 1.92, 32.65], [0.16, 3.65, 30.87], [0.51, 1.92, 29.08], [0.16, 3.62, 27.27], [0.51, 1.89, 25.47], [7.43, 3.3, 36.2], [7.08, 5.03, 34.45], [7.43, 3.31, 32.65], [7.08, 5.03, 30.87], [7.42, 3.3, 29.08], [7.07, 5.03, 27.32], [7.42, 3.32, 25.44], [5.35, 4.69, 36.2], [5.0, 6.42, 34.45], [5.35, 4.69, 32.65], [5.01, 6.42, 30.87], [5.34, 4.68, 29.08], [5.0, 6.42, 27.32], [5.35, 4.7, 25.64], [3.27, 6.07, 36.2], [2.93, 7.8, 34.45], [3.28, 6.07, 32.65], [2.93, 7.8, 30.87], [3.28, 6.07, 29.08], [2.9, 7.8, 27.28], [3.3, 6.08, 25.44], [8.81, 5.38, 36.2], [8.46, 7.11, 34.45], [8.81, 5.38, 32.65], [8.47, 7.11, 30.87], [8.82, 5.37, 29.08], [8.47, 7.1, 27.32], [8.79, 5.38, 25.63], [6.73, 6.76, 36.2], [6.39, 8.49, 34.45], [6.74, 6.76, 32.65], [6.39, 8.49, 30.87], [6.73, 6.76, 29.09], [6.39, 8.5, 27.32], [6.72, 6.77, 25.45]], "relaxed_positions_A": [[2.25, 2.25, 7.17], [0.0, 8.99, 7.0], [0.01, 0.0, 10.21], [2.25, 2.25, 10.26], [2.25, 2.25, 13.41], [0.0, 0.0, 13.41], [0.0, 0.0, 16.59], [2.25, 2.25, 16.59], [2.25, 2.25, 19.78], [0.01, 0.01, 19.76], [8.98, 8.97, 22.91], [2.25, 2.25, 23.15], [2.25, 6.74, 7.17], [0.0, 4.5, 7.0], [0.01, 4.5, 10.21], [2.25, 6.75, 10.26], [2.25, 6.75, 13.41], [0.0, 4.5, 13.41], [0.0, 4.5, 16.59], [2.25, 6.75, 16.59], [2.25, 6.75, 19.76], [0.01, 4.48, 19.76], [8.97, 4.51, 22.9], [2.25, 6.75, 22.97], [6.75, 2.25, 7.17], [4.5, 8.99, 7.0], [4.5, 0.0, 10.21], [6.75, 2.25, 10.26], [6.75, 2.25, 13.41], [4.5, 0.0, 13.41], [4.5, 0.0, 16.59], [6.75, 2.25, 16.59], [6.75, 2.25, 19.76], [4.49, 0.01, 19.76], [4.53, 8.98, 22.91], [6.75, 2.25, 22.97], [6.75, 6.74, 7.17], [4.5, 4.5, 7.0], [4.5, 4.5, 10.21], [6.75, 6.75, 10.26], [6.75, 6.75, 13.41], [4.5, 4.5, 13.41], [4.5, 4.5, 16.59], [6.75, 6.75, 16.59], [6.75, 6.75, 19.72], [4.48, 4.49, 19.76], [4.52, 4.53, 22.91], [6.75, 6.75, 22.8], [1.2, 7.45, 36.26], [0.85, 0.19, 34.51], [1.2, 7.45, 32.71], [0.86, 0.19, 30.93], [1.2, 7.45, 29.12], [0.88, 0.19, 27.29], [1.18, 7.44, 25.47], [4.66, 8.14, 36.26], [4.31, 0.88, 34.51], [4.66, 8.15, 32.71], [4.32, 0.88, 30.93], [4.66, 8.15, 29.12], [4.31, 0.91, 27.29], [4.67, 8.15, 25.65], [2.58, 0.53, 36.26], [2.24, 2.26, 34.51], [2.59, 0.54, 32.71], [2.24, 2.26, 30.93], [2.59, 0.53, 29.12], [2.24, 2.26, 27.32], [2.6, 0.53, 25.48], [8.12, 8.83, 36.26], [7.77, 1.57, 34.51], [8.12, 8.84, 32.71], [7.78, 1.57, 30.93], [8.13, 8.84, 29.12], [7.78, 1.59, 27.31], [8.13, 8.82, 25.64], [6.04, 1.22, 36.26], [5.7, 2.95, 34.51], [6.05, 1.23, 32.71], [5.7, 2.96, 30.93], [6.05, 1.22, 29.12], [5.7, 2.94, 27.31], [6.06, 1.2, 25.47], [3.97, 2.61, 36.26], [3.62, 4.34, 34.51], [3.97, 2.61, 32.71], [3.62, 4.34, 30.93], [3.97, 2.62, 29.12], [3.6, 4.33, 27.29], [3.97, 2.63, 25.48], [1.89, 3.99, 36.26], [1.55, 5.72, 34.51], [1.89, 3.99, 32.71], [1.55, 5.72, 30.93], [1.89, 3.99, 29.12], [1.57, 5.72, 27.31], [1.88, 4.0, 25.48], [0.51, 1.92, 36.26], [0.16, 3.65, 34.51], [0.51, 1.92, 32.71], [0.17, 3.65, 30.93], [0.51, 1.91, 29.12], [0.17, 3.62, 27.29], [0.51, 1.9, 25.48], [7.43, 3.3, 36.26], [7.08, 5.03, 34.51], [7.43, 3.3, 32.71], [7.08, 5.03, 30.93], [7.43, 3.3, 29.11], [7.08, 5.03, 27.33], [7.42, 3.32, 25.47], [5.35, 4.68, 36.26], [5.01, 6.41, 34.51], [5.35, 4.69, 32.71], [5.01, 6.42, 30.93], [5.34, 4.68, 29.12], [5.0, 6.42, 27.33], [5.35, 4.7, 25.65], [3.28, 6.07, 36.26], [2.93, 7.8, 34.51], [3.28, 6.07, 32.71], [2.93, 7.8, 30.93], [3.28, 6.07, 29.11], [2.92, 7.8, 27.31], [3.3, 6.08, 25.47], [8.81, 5.38, 36.26], [8.46, 7.11, 34.51], [8.81, 5.38, 32.71], [8.47, 7.11, 30.93], [8.82, 5.37, 29.12], [8.47, 7.1, 27.33], [8.8, 5.37, 25.64], [6.74, 6.76, 36.26], [6.39, 8.49, 34.51], [6.74, 6.76, 32.71], [6.39, 8.49, 30.93], [6.74, 6.76, 29.12], [6.4, 8.5, 27.33], [6.73, 6.76, 25.45]], "largest_force_eV_per_A": 0.015}, "notes_on_the_results": {"known_limit": "Against measurements of liquid metals on crystals with a gap, this method's works of separation did worse than predicting no change. They are those of ideal, clean faces, and can be many times the measured ones, above all on diamond, SiC and nitrides. Our DFT code often warns that a k-mesh, which is shifted off Γ, lacks the crystal's symmetry. For 107 bulk crystals with that warning, the HSE06 gaps were within 0.1 eV of VASP's. Its effect on the slabs is untested. "}, "run_times": ["structure search with the learned potential PET-MAD and D3 (139 atoms): 158 s on 16 vCPUs (AMD EPYC).", "r²SCAN+rVV10 potentials and edges of a bulk crystal in our DFT code (2 atoms): 4 s on 16 vCPUs (AMD EPYC).", "HSE06 band edges of a bulk crystal in our DFT code (2 atoms): 4 s on 16 vCPUs (AMD EPYC).", "r²SCAN+rVV10 relaxation of a slab in our DFT code, 3 runs (48 to 139 atoms): 37 to 454 s each on 16 vCPUs (AMD EPYC).", "r²SCAN+rVV10 single point of a slab in our DFT code, 3 runs (48 to 139 atoms): 88 to 636 s each on 16 vCPUs (AMD EPYC)."]}